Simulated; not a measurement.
{"formula": "InRuI6", "space_group": "C2", "property": "orbital make-up of the electronic states", "method": {"name": "r²SCAN+rVV10, with Löwdin's projections of the states", "program": "our DFT code", "known_error": "In our tests on 61 crystals, our DFT code and VASP agreed within 0.05 eV on a centre and 1 point on a share nine times in ten, but another choice of orbitals often changes a share by 10 to 60% of itself, and typically moves a centre by 0.1 eV, or by 0.3 for an early metal's d and 0.7 for a metal's p."}, "notes": ["Our DFT code projects the states on free atoms' orbitals, made orthogonal by Löwdin's method, and our own script averages over energy, so counts and shares are approximate.", "A shell's centre is the mean energy of the middle 80% of its filled states, over all its element's atoms, and its marks are the means around their 10% and 90% points. Its count includes its share of the bonds, so a formally empty shell has one too.", "Energies are from the valence-band top, and states are counted down to −12 eV, or −17 for In 5s, In 5p and I 5p. A shell may have gaps between its marks, so its centre is a mean and needn't be a level. Weight in a distant band can pull a mark far out, and the centre too.", "The shares of the highest filled and the lowest empty state are means over any states that are degenerate with them. Those within 0.3 eV can differ, since a flatter band nearby can outweigh that state.", "The rest of the states lies in shells that aren't named, such as most elements' outer s, or in no orbital, as between the atoms. Most metals' empty p shells aren't projected on, so their neighbours' counts and shares take in part of that weight.", "These states are calculated without spin–orbit coupling, which would split I 5p and In 5p, and could mix or swap the make-up of the band edges.", "The remaining notes are on the crystal's structure and ground state.", "The ground state's two gaps alone don't show whether spin–orbit coupling has inverted the bands.", "Without a U, the gap in r²SCAN+rVV10 of a compound with moments on an open d shell can be several times too narrow.", "The magnetic orders were compared without spin–orbit coupling, which is strong on Ru, and can change which is lowest.", "r²SCAN+rVV10 can choose the wrong magnetic order, or give one to a crystal that really has none."], "caution": "The crystal's structure or ground state is in some doubt; see the notes after the results.", "structure": {"cell": {"a": 7.084, "b": 12.358, "c": 6.996, "beta": 108.96}, "sites": [["In", "2a", 0, 0, 0], ["Ru", "2a", 0, 0.6706, 0], ["I", "4c", 0.2257, 0.8231, 0.2438], ["I", "4c", 0.2337, 0.6673, 0.764], ["I", "4c", 0.2333, 0.5154, 0.2403]], "relaxed_in": "r²SCAN+rVV10", "starting_structure": "a guess, made by putting other elements into another crystal's structure, and relaxing or resizing it with learned potentials"}, "values": {"filled_shells": {"In 5s": {"electrons_per_atom": 1.1, "centre_eV": -6.0, "lower_mark_eV": -11.7, "upper_mark_eV": -2.6}, "In 5p": {"electrons_per_atom": 1.7, "centre_eV": null, "lower_mark_eV": null, "upper_mark_eV": -1.7}, "Ru 4d": {"electrons_per_atom": 7.0, "centre_eV": -2.07, "lower_mark_eV": -4.0, "upper_mark_eV": -0.3}, "I 5p": {"electrons_per_atom": 5.1, "centre_eV": -2.35, "lower_mark_eV": -4.3, "upper_mark_eV": -0.7}}, "shares_within_0.3_eV_of_the_valence_band_top_percent": {"Ru 4d": 55, "I 5p": 43, "In 5p": 1, "In 5s": 1, "the rest": 1}, "shares_within_0.3_eV_of_the_conduction_band_bottom_percent": {"Ru 4d": 67, "I 5p": 29, "In 5s": 1, "In 5p": 1, "the rest": 2}, "shares_of_the_highest_filled_state_percent": {"Ru 4d": 57, "I 5p": 41, "the rest": 1}, "shares_of_the_lowest_empty_state_percent": {"Ru 4d": 70, "I 5p": 25, "In 5s": 2, "In 5p": 1, "the rest": 2}, "other_spins_edge_below_the_valence_band_top_eV": 0.22, "other_spins_edge_above_the_conduction_band_bottom_eV": 1.16, "top_and_bottom_have_opposite_spins": false}, "ground_state": {"method": "r²SCAN+rVV10", "program": "our DFT code", "energy_above_hull_meV_per_atom": 2, "magnetic_order": "ferromagnetic", "kind_of_order_is_decided_in_this_method": false}, "notes_on_the_results": {"notes": ["Part of In 5p lies far down, among the s bands, which pull its lower mark down to −12.8 eV, and can pull its centre too, which comes out at −6.04 eV, so neither is given as a value.", "The remaining notes are on the crystal's structure and ground state.", "The magnetic order is undecided, since an order that lay near or below parallel spins in rougher runs has no final run on this structure.", "A distortion to a lower symmetry strains the crystal by up to 0.8% and shifts atoms by up to 0.05 Å, which is averaged out in the structure that is given."]}, "run_times": {"this_property": ["Our DFT code, r²SCAN+rVV10 single point with density of states (16 atoms, 75 k-points, 360-point k-mesh for the density of states, spin-polarised): 15 min on 16 vCPUs (Intel Xeon)."]}}